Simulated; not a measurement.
{"series": "Pairs of a vacancy of Mg with a defect on a site of O in rock-salt MgO, at the charge -2", "what_changes": "the partner", "about": "These values are gathered from the members' own records, and the series may have further members that aren't given here. A pair of members is compared in the methods that have both. The methods disagree on it if two put it in opposite orders, each by more than any stated margin, and it's otherwise too close to tell if one is within that margin. Signs are counted likewise. A percentage is null where the mean size is within the margin. Agreement between methods doesn't show that they're right.", "quantities": [{"quantity": "the relaxation volume with the Fermi level tied to the valence band's edge, in Å³", "methods_and_checks": ["Plane-wave PAW DFT, from supercells' stresses, with each method on its own lattice. Against measurements, and as a share of their mean size, HSE06 missed the volumes of 12 dopants in Si, Ge, GaAs and diamond by 20% on average, the pressure shifts of 16 levels in Si, Ge, GaAs and InP by 19%, and the traceless dipoles of 6 defects in Si and diamond by 26%, with every clear sign right. Most of those levels' shifts are largely the band's own. No other host was checked, and so no oxide or nitride."], "members": [{"member": "N on a site of O", "HSE06": 7.4, "DD-r²SCAN": 7.2, "r²SCAN": 6.9}, {"member": "a vacancy of O", "HSE06": 6.5, "DD-r²SCAN": 6.2, "r²SCAN": 6.1}], "agreement": {"margin": 0.7, "all methods": {"on_each_member's_sign": {"agree": 2, "disagree": 0}, "on_each_pair's_order": {"agree": 1, "disagree": 0}}, "DD-r²SCAN against HSE06": {"on_each_member's_sign": {"agree": 2, "disagree": 0}, "on_each_pair's_order": {"agree": 1, "disagree": 0}, "mean_difference": -0.25, "mean_absolute_difference_as_percent_of_the_mean_size": 3.6, "mean_absolute_difference_in_changes_between_members_as_percent_of_their_mean_size": 11.1}, "r²SCAN against HSE06": {"on_each_member's_sign": {"agree": 2, "disagree": 0}, "on_each_pair's_order": {"agree": 1, "disagree": 0}, "mean_difference": -0.45, "mean_absolute_difference_as_percent_of_the_mean_size": 6.5, "mean_absolute_difference_in_changes_between_members_as_percent_of_their_mean_size": 11.1}}}]}